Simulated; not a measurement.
{"title": "Diffusion of W through ZrSi₂, as an interstitial", "series": ["Guests in ZrSi₂, between the sites", "W in silicides, between the sites"], "method": "Plane-wave PAW DFT in our DFT code, in a neutral periodic cell of the ideal crystal, of fixed size, at 0 K, with no zero-point energy or spin–orbit coupling. The learned potentials PET-MAD-S 1.6 and PET-OMat-S 1.0 proposed starting structures, and give none of the values. r²SCAN relaxed them with quicker settings: a 2×2×2 k-mesh, a smearing of 0.2 eV, coarser grids, larger cores for a host's late metals, and plane waves that fade out around 390 eV. r²SCAN's energies are single points at those structures, on a 5×5×5 mesh (interpolated from a coarser one) with that cutoff at 390 eV and a search for lower electronic and magnetic states, and are extrapolated from a smearing of 0.1 eV to none. PBEsol, RPBE and optB86b-vdW gave single points on the coarse mesh, with spin only where r²SCAN has moments and with those structures stretched to each one's own lattice, and take r²SCAN's correction for the mesh.", "search": "As the barrier was high, each potential led a search of its own. In the one that is kept, the potential found 30 forms and tried 99 paths between them. Over both, r²SCAN made 47 relaxations, screened the saddles that could matter by single points, and made 29 climbing-image elastic bands, from bent starts. No saddle's vibrations were calculated. The search lets the guest push out a host atom that stays near, but adds no other defect to the ideal crystal. This is diffusion through the perfect lattice, while in a real film grain boundaries are often much faster.", "definitions": "The migration barrier is the highest saddle of the lowest path found on which the guest can travel without end, over the defect's lowest form. The highest saddle over the guest's own element is the solution energy plus the barrier. The guest comes from body-centred cubic W. A relaxation volume is by how much the defect would swell the crystal at a fixed shape (which the bulk modulus also assumes), and directions are on the conventional cell's three axes.", "known_errors": "Interstitials' barriers in compounds haven't been checked against measurements. In tests, a final mesh 1.6 times as dense moved 9 barriers by 0.01 eV on average (0.4% of their size, and 0.03 eV at most), and 21 vacancies' formation energies by 0.03 eV on average (1.4% of their size, and 0.13 eV at most). Cells of twice the size moved 14 barriers by 0.09 eV on average (3.0% of their size, and 0.39 eV at most), and 12 vacancies' formation energies by 0.07 eV on average (2.3% of their size, and 0.29 eV at most). VASP in our DFT code's place moved 7 barriers by 0.01 eV on average (0.3% of their size, and 0.02 eV at most), and 4 vacancies' formation energies by 0.01 eV on average (0.3% of their size, and 0.02 eV at most). The search can miss a lower path or form. Of 53 routes that a test searched again, twice as hard and with other potentials, 4 ended with a saddle or a resting form over 0.1 eV lower, and 2 with one that much higher, by up to 23% of the barrier. ", "host": {"name": "ZrSi₂", "structure": "ZrSi₂ type (C49)", "space_group": "Cmcm (63)", "r²SCAN lattice constants, Å": [3.688, 14.868, 3.666], "r²SCAN bulk modulus, GPa": 133, "supercell": "120 sites, at least 13.93 Å from their images", "formation energy, eV per atom": {"r²SCAN": -0.66, "PBEsol": -0.76, "RPBE": -0.63, "optB86b-vdW": -0.67}, "r²SCAN mean Bader charges, e": {"Zr": 1.44, "Si": -0.72}, "r²SCAN chemical potentials, in eV from the pure elements'": {"Zr-rich (where Si vacancies cost nothing)": {"Zr": -0.4, "Si": -0.79}, "Si-rich": {"Zr": -1.99, "Si": 0.0}}}, "values": {"migration barrier, eV": {"r²SCAN": 3.38, "PBEsol": 3.05, "RPBE": 3.12, "optB86b-vdW": 3.18}, "solution energy, eV": {"r²SCAN": 1.9, "PBEsol": 2.2, "RPBE": 1.94, "optB86b-vdW": 2.08}, "highest saddle over the guest's own element, eV": {"r²SCAN": 5.27, "PBEsol": 5.25, "RPBE": 5.06, "optB86b-vdW": 5.27}, "directions": "That barrier is for travel within the (0 1 0) plane or any equivalent.", "migration barrier in all three dimensions (an upper bound), eV": {"r²SCAN": 5.93, "PBEsol": 5.7, "RPBE": 5.51, "optB86b-vdW": 5.7}, "agreement": "r²SCAN, PBEsol, RPBE and optB86b-vdW put the migration barrier from 3.05 to 3.38 eV, a spread of 10% of r²SCAN's value."}, "rates": {"about": "Each is log₁₀ of a rate in s⁻¹, as ν exp(−E/kT) with that functional's energy. ν is 4.6 THz, the frequency in a sine-shaped well of the limiting hop's r²SCAN height, length and mass. That leaves out the entropy and the number of equivalent hops, which can add two or more decades, and an error of 0.1 eV is 0.75 decades at 400 °C.", "one interstitial's passages over the highest saddle": {"100 °C": {"r²SCAN": -33.0, "PBEsol": -28.6, "RPBE": -29.5, "optB86b-vdW": -30.3}, "400 °C": {"r²SCAN": -12.6, "PBEsol": -10.2, "RPBE": -10.7, "optB86b-vdW": -11.2}, "800 °C": {"r²SCAN": -3.2, "PBEsol": -1.7, "RPBE": -2.0, "optB86b-vdW": -2.3}}}, "the lowest form, in r²SCAN": {"form": "The guest lies off the sites, 1.99 Å from the nearest.", "guest's nearest atoms' distances, Å": {"Si": [2.35, 2.35, 2.35, 2.35, 2.37], "Zr": [2.89, 2.97, 2.97, 2.97, 2.97]}, "guest's Bader charge, e": -0.7, "guest's Bader volume, Å³": 17.4, "guest's moment, μB": 0.0, "relaxation volume, Å³": 24.9, "atoms around the guest (x y z from it, Å)": "Si -2.19 0.86 0.00; Si 2.19 0.86 0.00; Si 0.00 0.85 2.19; Si 0.00 0.85 -2.19; Si 0.00 -2.37 0.00; Zr 0.00 2.89 0.00; Zr -1.87 -1.35 -1.88; Zr 1.87 -1.35 -1.88; Zr -1.87 -1.35 1.88; Zr 1.87 -1.35 1.88"}, "the highest saddle, in r²SCAN": {"on a hop in which": "an atom of Si moves 2.11 Å and the guest moves 1.88 Å", "guest's nearest atoms' distances, Å": {"Si": [2.4, 2.42, 2.51, 2.62, 2.89, 3.0], "Zr": [2.75, 2.76, 2.99]}, "guest's Bader charge, e": -0.26, "guest's Bader volume, Å³": 18.5, "guest's moment, μB": 0.0, "relaxation volume, Å³": 20.0, "atoms around the guest (x y z from it, Å)": "Si 0.69 1.40 -1.82; Si -1.19 0.60 2.02; Si -1.50 0.57 -1.93; Si -1.01 -2.42 -0.03; Zr 0.75 -1.67 -2.06; Zr 0.72 -1.76 2.00; Si 2.32 0.44 1.68; Zr -1.18 2.75 -0.03; Si -2.96 0.51 0.02; Si 2.77 0.38 -1.85; Si 2.46 -2.36 -0.03"}, "path": {"about": "Energies here are r²SCAN's with the quicker settings, over form A, which is the lowest with the final ones. These hops can be repeated without end, and each round advances the guest by 3.69 Å along [1 0 0] on average.", "forms": {"A": {"energy, eV": 0.0, "form": "The guest lies off the sites, 1.99 Å from the nearest."}, "B": {"energy, eV": 2.67, "form": "The guest is on a site of Si, 0.44 Å from its centre. An atom of Si (2.4 Å from the guest) lies off the sites, 2.27 Å from an atom of Si."}}, "hops": [{"from": "A", "to": "B", "in which": "an atom of Si moves 2.11 Å and the guest moves 1.88 Å", "top, eV": 3.33}, {"from": "B", "to": "A", "in which": "an atom of Si moves 2.11 Å and the guest moves 1.88 Å", "top, eV": 3.33}]}, "run_times": ["r²SCAN relaxation of the perfect supercell, in our DFT code (120 atoms): 83 s on 16 vCPUs (AMD EPYC).", "r²SCAN single points at the full cutoff, on the fine mesh with a search for lower electronic states, and on the coarse mesh, in our DFT code, 6 runs (120 to 121 atoms): 27 to 34 s each on one H100.", "single points in PBEsol, RPBE, optB86b-vdW, in our DFT code, 2 runs (120 to 121 atoms): 9 to 35 s each on one H100.", "relaxations of a reference crystal or molecule in each functional, in our DFT code, 8 runs (1 to 8 atoms): 4 to 55 s each on 8 vCPUs (AMD EPYC).", "a search for forms and paths with the learned potential PET-MAD-S 1.6, which only proposes structures (121 atoms): 2,804 s on 8 vCPUs (AMD EPYC).", "a stretch of the search for the lowest path, which is many r²SCAN relaxations and elastic bands, in our DFT code, 2 runs (121 atoms): 192 to 524 s each on one H100.", "a search for forms and paths with the learned potential PET-OMat-S 1.0, which only proposes structures (121 atoms): 544 s on 8 vCPUs (Intel Xeon)."]}